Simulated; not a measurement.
{"material": "Fddd InOF(101) on Imma Zn₂SnO₄(100) [spinel (110)]", "family": "junctions of semiconductors and insulators", "design": {"substrate": "Zn2SnO4", "film": "InOF", "fit": 1}, "method": "One abrupt interface between two stoichiometric slabs in vacuum, at 0 K, with the film strained to the substrate. Indices are on the axes of each space group's standard setting. Each crystal was relaxed beforehand in r²SCAN+rVV10 in VASP. The learned potential PET-MAD ranked its faces and endings, and with D3 chose the arrangement, and but for magnetic metals and some other magnets set the film's thinning and inner displacements and each slab's far face, which DFT holds as they are. r²SCAN+rVV10 in our DFT code (PAW, 480 eV, dipole correction) relaxed up to 6 Å on each side of the interface, and the same atoms of each slab alone, for up to three pairs of endings. The values are those of the pair with the highest work of separation less the cost of its two cuts, which is the potential's less what the bare slabs gain in DFT. Band edges are those of the unstrained bulk crystals in HSE06, plus any spin–orbit shift from r²SCAN in VASP, lined up by the atoms' potentials in each slab's middle, and followed to the interface along any field there.", "check_against_measurements": {"summary": "The valence offsets were compared with published measurements on 103 pairs, whatever face was measured, and the conduction offsets on 40, many of them derived from measured gaps. They were 0.91 and 0.93 eV off (root mean square). Half of the valence offsets were within 0.38 eV, but 19 missed by over 1 eV, and the worst by 3.9 eV. Sorted afterwards, those with a face that is said to be made neutral by a partly filled plane, or with a warning of a field, did no better than predicting no change, and those with a gap of over 6 eV were about 1.2 eV off. The work and the dipole are unchecked. About a fifth of the library was added after this comparison: most of its magnets, ordered alloys and semimetals, every crystal of over 24 atoms, and those with Pr, Nd or a noble gas.", "properties": {"valence offset": {"bar": "missed, with a mean error in a change of 0.92 eV, against a bar of 0.35 and 1.76 for predicting no change", "least_change_taken_as_resolved": "0.95 eV"}, "conduction offset": {"bar": "missed, with a mean error in a change of 0.70 eV, against a bar of 0.35 and 1.42 for predicting no change", "least_change_taken_as_resolved": "0.95 eV"}}}, "known_limit": "Our DFT code often warns that a k-mesh, which is shifted off Γ, lacks the crystal's symmetry. For 107 bulk crystals with that warning, the HSE06 gaps were within 0.1 eV of VASP's. Its effect on the slabs is untested.", "warnings": ["Zn₂SnO₄ is a small ordered cell, which stands for a crystal whose mixed atoms are usually disordered. Its gap and band edges may differ from a random one's by a few tenths of an eV.", "Nothing tests how far the two crystals would react in time, or whether this interface could be grown. Other faces, endings or oxygen contents can give very different values."], "caution": "Some of these results are doubtful; see the notes after them.", "substrate": {"formula": "Zn2SnO4", "space_group": "Imma", "lattice_lengths_A": [5.984, 6.236, 8.66], "face": "(100)", "cells_in_the_ending": 1, "outer_planes_before_relaxing": "ZnO₂, Zn₂Sn₂O₄ at 1.5 Å, Zn₂O₄ at 3.0 Å (the cut goes through a plane of Zn₂O₄, and leaves it partly filled, with ZnO₂)", "on_the_relaxed_bare_face": "each element's outermost atom lies at a depth of 0.0 Å for O, 0.2 Å for Zn and 1.3 Å for Sn", "hse06_gap_eV": 2.82, "r2scan_rvv10_gap_without_spin_orbit_coupling_eV": 1.53, "spin_orbit_coupling_included": true, "bare_ionisation_energy_eV": 7.37, "bare_electron_affinity_eV": 4.56}, "film": {"formula": "InOF", "space_group": "Fddd", "lattice_lengths_A": [7.045, 8.39, 10.218], "face": "(101)", "cells_in_the_ending": 1, "outer_planes_before_relaxing": "F, O₂ at 0.7 Å, In₄F₂ at 1.5 Å, O₂ at 2.2 Å (the cut goes through a plane of F₂, and leaves it partly filled, with F)", "on_the_relaxed_bare_face": "each element's outermost atom lies at a depth of 0.0 Å for F, 0.6 Å for O and 1.2 Å for In", "note": "The lattice lengths are the unstrained crystal's, and the bare levels the strained film's.", "hse06_gap_eV": 3.14, "r2scan_rvv10_gap_without_spin_orbit_coupling_eV": 2.12, "spin_orbit_coupling_included": true, "bare_ionisation_energy_eV": 8.49, "bare_electron_affinity_eV": 5.35}, "fit": "1 cell of InOF(101) on 1 of Zn₂SnO₄(100), with [10-1] along [010], in 54.0 Å² and 196 atoms; the film is strained by +3.2% and +0.5% in the plane and −2.0% along its normal", "values": {"valence_offset_eV": -0.54, "conduction_offset_eV": -0.21, "work_of_separation_J_per_m2": 1.61, "shortest_distance_across_A": 1.98, "interface_dipole_eV": 0.58, "alignment": "staggered (type II), with the lower conduction edge in InOF and the higher valence edge in Zn₂SnO₄"}, "standard_errors": {"work_of_separation_J_per_m2": 0.03, "valence_offset_eV": 0.43, "conduction_offset_eV": 0.43, "interface_dipole_eV": 0.57}, "definitions": {"valence_offset_eV": "The film's valence edge less the substrate's.", "conduction_offset_eV": "The film's conduction edge less the substrate's.", "work_of_separation_J_per_m2": "The energy to part the interface into two relaxed slabs, with the film still strained.", "shortest_distance_across_A": "The shortest distance between an atom of the substrate and one of the film.", "interface_dipole_eV": "How far joining raises the film's levels against the substrate's, from where a common vacuum level puts them.", "standard_errors": "Rough allowances for tied endings, a field in a slab, charge in r²SCAN's bands or a semimetal's gap on the k-mesh. They aren't statistical, and leave out the method's own error."}, "search": ["the learned potential PET-MAD, with D3's dispersion, relaxed 48 placings of 2 pairs of endings, and has a work of separation of 1.61 J/m² for this one", "Zn₂SnO₄ ends, before relaxing and in one cell of its face, in ZnO₂, Zn₂Sn₂O₄ at 1.5 Å, Zn₂O₄ at 3.0 Å (the cut goes through a plane of Zn₂O₄, and leaves it partly filled, with ZnO₂)", "InOF ends, before relaxing and in one cell of its face, in F, O₂ at 0.7 Å, In₄F₂ at 1.5 Å, O₂ at 2.2 Å (the cut goes through a plane of F₂, and leaves it partly filled, with F)", "Zn₂SnO₄'s indices are on its ordered cell's axes, and its (100) is the (110) face of its parent spinel"], "other_endings": ["in the same DFT with Zn₂SnO₄ ending in ZnSnO₂, Zn₂O₄ at 1.5 Å, Zn₂Sn₂O₄ at 3.0 Å (the cut goes through a plane of Zn₂Sn₂O₄, and leaves it partly filled, with ZnSnO₂), which ranks 0.07 J/m² behind: valence offset −1.39 eV, conduction offset −1.07 eV, dipole −0.55 eV and work of separation 1.67 J/m², with a bare ionisation energy of 7.65 eV for Zn₂SnO₄ and O–Zn nearest across (its joined cell's furthest atom, of O, moved 0.64 Å)", "another pair of endings ties with the first, in this ranking or in the potential's alone, so its values could have come first"], "bonding": "shortest distance across 1.98 Å (F–Zn, the film's atom first); contacts within 1.17 times their covalent radii and 0.7 Å of both atoms' shortest: F–Zn 3.7 per nm² at 1.98–2.06 Å, In–O 3.7 per nm² at 2.10–2.15 Å", "structure": {"cell_A": [[6.236, 0.0, 0.0], [0.0, 8.66, 0.0], [0.0, 0.0, 57.6]], "symbols": "Zn O O Zn Zn Sn Sn O O O O O O Zn Zn O O Zn Zn Sn Sn O O O O O O Zn Zn O O Zn Zn Sn Sn O O O O O O Zn Zn O O Zn Zn Sn Sn O O O O O O Zn Zn O O Zn Zn Sn Sn O O O O O O Zn Zn O O Zn Zn Sn Sn O O O O O O Zn Zn O O Zn Zn Sn Sn O O O O O O Zn Zn O O Zn Zn Sn Sn O O O O O O Zn F O O In In In In F F O O F F O O In In In In F F O O F F O O In In In In F F O O F F O O In In In In F F O O F F O O In In In In F F O O F F O O In In In In F F O O F F O O In In In In F F O O F", "substrate_atoms": 112, "positions_from_the_learned_potential_A": [[4.68, 6.55, 6.98], [4.68, 8.45, 6.78], [1.56, 8.48, 6.82], [1.56, 5.75, 8.57], [4.68, 2.84, 8.65], [0.04, 0.07, 8.06], [3.08, 0.07, 8.05], [0.08, 2.07, 8.29], [6.12, 6.5, 8.2], [3.04, 2.07, 8.29], [3.23, 6.5, 8.2], [1.56, 8.6, 9.57], [4.68, 8.62, 9.53], [1.56, 2.14, 9.64], [4.68, 6.6, 9.8], [1.56, 4.32, 9.86], [4.68, 4.37, 9.86], [4.68, 1.17, 11.17], [1.56, 7.49, 11.21], [3.12, 4.32, 11.25], [6.23, 4.32, 11.25], [3.21, 6.37, 11.24], [3.02, 2.28, 11.23], [6.14, 6.37, 11.23], [0.1, 2.28, 11.23], [4.68, 4.34, 12.63], [1.56, 4.32, 12.63], [4.68, 6.49, 12.73], [1.56, 2.16, 12.73], [4.68, 8.65, 12.83], [1.56, 0.01, 12.83], [1.56, 5.55, 14.23], [4.68, 3.11, 14.23], [0.0, 0.0, 14.23], [3.12, 0.0, 14.23], [0.11, 2.04, 14.23], [6.13, 6.62, 14.23], [3.01, 2.04, 14.23], [3.22, 6.62, 14.23], [1.56, 0.01, 15.63], [4.68, 8.65, 15.63], [1.56, 2.16, 15.72], [4.68, 6.49, 15.72], [1.56, 4.32, 15.82], [4.68, 4.34, 15.82], [4.68, 1.22, 17.22], [1.56, 7.44, 17.22], [3.12, 4.33, 17.22], [0.0, 4.33, 17.22], [3.22, 6.37, 17.22], [3.01, 2.29, 17.22], [6.13, 6.37, 17.22], [0.11, 2.29, 17.22], [4.68, 4.34, 18.62], [1.56, 4.32, 18.62], [4.68, 6.49, 18.72], [1.56, 2.16, 18.72], [4.68, 8.65, 18.81], [1.56, 0.01, 18.81], [1.56, 5.55, 20.21], [4.68, 3.11, 20.21], [0.0, 0.0, 20.21], [3.12, 0.0, 20.21], [0.11, 2.04, 20.21], [6.13, 6.62, 20.21], [3.01, 2.04, 20.21], [3.22, 6.62, 20.21], [1.56, 0.01, 21.61], [4.68, 8.65, 21.61], [1.56, 2.16, 21.71], [4.68, 6.49, 21.71], [1.56, 4.32, 21.8], [4.68, 4.34, 21.8], [4.68, 1.22, 23.2], [1.56, 7.44, 23.2], [3.12, 4.33, 23.2], [0.0, 4.33, 23.2], [3.22, 6.37, 23.2], [3.01, 2.29, 23.2], [6.13, 6.37, 23.2], [0.11, 2.29, 23.2], [4.68, 4.34, 24.6], [1.56, 4.32, 24.6], [4.68, 6.49, 24.7], [1.56, 2.16, 24.7], [4.68, 8.65, 24.8], [1.56, 0.01, 24.8], [1.56, 5.55, 26.25], [4.68, 3.13, 26.19], [0.01, 8.65, 26.18], [3.11, 8.64, 26.18], [0.09, 2.03, 26.18], [6.12, 6.62, 26.21], [3.03, 2.02, 26.18], [3.23, 6.61, 26.17], [1.56, 0.04, 27.58], [4.68, 8.65, 27.58], [1.56, 2.22, 27.65], [4.72, 6.52, 27.81], [1.54, 4.3, 27.82], [4.66, 4.28, 27.82], [4.64, 1.44, 28.85], [1.58, 7.34, 29.07], [3.11, 4.38, 29.26], [6.19, 4.35, 29.23], [3.21, 6.38, 29.08], [3.01, 2.29, 29.19], [6.19, 6.36, 29.2], [0.08, 2.26, 29.15], [4.66, 4.46, 30.61], [1.5, 4.06, 30.55], [1.48, 1.95, 30.59], [5.86, 0.41, 50.82], [5.85, 6.0, 50.22], [2.87, 8.18, 50.16], [0.57, 4.32, 49.48], [4.17, 1.07, 49.6], [0.85, 7.75, 49.6], [3.98, 6.49, 49.33], [5.22, 2.86, 49.84], [2.09, 3.05, 49.97], [5.18, 8.08, 48.59], [1.98, 5.94, 48.79], [4.5, 4.81, 48.08], [1.23, 0.74, 48.19], [3.9, 1.65, 47.52], [0.73, 3.78, 47.42], [5.05, 8.57, 46.61], [1.9, 5.52, 46.67], [5.02, 3.34, 46.61], [1.92, 2.06, 46.7], [3.49, 7.01, 46.7], [0.44, 7.09, 46.54], [3.04, 3.78, 45.9], [6.18, 1.64, 45.88], [2.47, 0.55, 45.23], [5.59, 4.88, 45.23], [1.88, 5.96, 44.57], [5.0, 8.13, 44.57], [3.03, 4.22, 43.81], [6.15, 1.21, 43.81], [3.03, 7.69, 43.81], [6.15, 6.39, 43.81], [1.47, 2.71, 43.81], [4.59, 2.71, 43.8], [1.06, 8.13, 43.05], [4.18, 5.96, 43.05], [0.46, 4.88, 42.39], [3.58, 0.55, 42.39], [6.11, 1.63, 41.73], [2.99, 3.8, 41.73], [1.02, 8.55, 40.97], [4.14, 5.54, 40.97], [1.02, 3.36, 40.97], [4.14, 2.06, 40.97], [5.7, 7.04, 40.97], [2.58, 7.04, 40.96], [5.29, 3.8, 40.21], [2.17, 1.63, 40.21], [4.69, 0.55, 39.55], [1.57, 4.88, 39.55], [4.1, 5.96, 38.88], [0.98, 8.13, 38.88], [5.25, 4.22, 38.13], [2.13, 1.21, 38.13], [5.25, 7.69, 38.13], [2.13, 6.39, 38.13], [3.69, 2.71, 38.12], [0.57, 2.71, 38.12], [3.28, 8.13, 37.37], [0.16, 5.96, 37.37], [2.68, 4.88, 36.7], [5.8, 0.55, 36.7], [2.08, 1.62, 36.05], [5.22, 3.85, 36.05], [3.25, 8.55, 35.3], [0.06, 5.54, 35.23], [3.25, 3.33, 35.38], [0.13, 2.1, 35.38], [1.64, 7.0, 35.1], [4.73, 6.97, 35.26], [1.29, 3.76, 34.53], [4.44, 1.71, 34.61], [0.4, 0.51, 33.9], [3.75, 4.49, 33.63], [0.08, 5.84, 33.07], [3.07, 8.44, 33.26], [1.74, 4.42, 32.61], [4.6, 1.06, 32.62], [1.25, 7.68, 32.56], [4.59, 6.26, 31.81], [6.21, 2.32, 32.03], [2.87, 2.37, 32.11], [5.54, 8.13, 31.63], [2.56, 6.17, 31.88], [1.85, 0.01, 30.62]], "relaxed_positions_A": [[4.68, 6.55, 6.98], [4.68, 8.45, 6.78], [1.56, 8.48, 6.82], [1.56, 5.75, 8.57], [4.68, 2.84, 8.65], [0.04, 0.07, 8.06], [3.08, 0.07, 8.05], [0.08, 2.07, 8.29], [6.12, 6.5, 8.2], [3.04, 2.07, 8.29], [3.23, 6.5, 8.2], [1.56, 8.6, 9.57], [4.68, 8.62, 9.53], [1.56, 2.14, 9.64], [4.68, 6.6, 9.8], [1.56, 4.32, 9.86], [4.68, 4.37, 9.86], [4.68, 1.17, 11.17], [1.56, 7.49, 11.21], [3.12, 4.32, 11.25], [6.23, 4.32, 11.25], [3.21, 6.37, 11.24], [3.02, 2.28, 11.23], [6.14, 6.37, 11.23], [0.1, 2.28, 11.23], [4.68, 4.34, 12.63], [1.56, 4.32, 12.63], [4.68, 6.49, 12.73], [1.56, 2.16, 12.73], [4.68, 8.65, 12.83], [1.56, 0.01, 12.83], [1.56, 5.55, 14.23], [4.68, 3.11, 14.23], [0.0, 0.0, 14.23], [3.12, 0.0, 14.23], [0.11, 2.04, 14.23], [6.13, 6.62, 14.23], [3.01, 2.04, 14.23], [3.22, 6.62, 14.23], [1.56, 0.01, 15.63], [4.68, 8.65, 15.63], [1.56, 2.16, 15.72], [4.68, 6.49, 15.72], [1.56, 4.32, 15.82], [4.68, 4.34, 15.82], [4.68, 1.22, 17.22], [1.56, 7.44, 17.22], [3.12, 4.33, 17.22], [0.0, 4.33, 17.22], [3.22, 6.37, 17.22], [3.01, 2.29, 17.22], [6.13, 6.37, 17.22], [0.11, 2.29, 17.22], [4.68, 4.34, 18.62], [1.56, 4.32, 18.62], [4.68, 6.49, 18.72], [1.56, 2.16, 18.72], [4.68, 8.65, 18.81], [1.56, 0.01, 18.81], [1.56, 5.55, 20.21], [4.68, 3.11, 20.21], [0.0, 0.0, 20.21], [3.12, 0.0, 20.21], [0.11, 2.04, 20.21], [6.13, 6.62, 20.21], [3.01, 2.04, 20.21], [3.22, 6.62, 20.21], [1.56, 0.01, 21.61], [4.68, 8.65, 21.61], [1.56, 2.16, 21.71], [4.68, 6.49, 21.71], [1.56, 4.32, 21.8], [4.68, 4.34, 21.8], [4.68, 1.22, 23.2], [1.56, 7.44, 23.2], [3.12, 4.33, 23.2], [0.0, 4.33, 23.2], [3.22, 6.37, 23.2], [3.01, 2.29, 23.2], [6.13, 6.37, 23.2], [0.11, 2.29, 23.2], [4.68, 4.34, 24.6], [1.56, 4.32, 24.6], [4.68, 6.49, 24.7], [1.56, 2.16, 24.7], [4.68, 8.65, 24.8], [1.56, 0.01, 24.8], [1.57, 5.54, 26.22], [4.68, 3.13, 26.18], [0.01, 8.65, 26.18], [3.11, 8.64, 26.18], [0.09, 2.03, 26.19], [6.12, 6.62, 26.23], [3.03, 2.02, 26.19], [3.23, 6.62, 26.19], [1.56, 0.03, 27.58], [4.68, 8.64, 27.58], [1.56, 2.22, 27.65], [4.71, 6.52, 27.81], [1.54, 4.31, 27.81], [4.67, 4.29, 27.8], [4.65, 1.44, 28.84], [1.57, 7.34, 29.06], [3.11, 4.37, 29.24], [6.19, 4.34, 29.23], [3.23, 6.38, 29.12], [3.01, 2.3, 29.18], [6.17, 6.36, 29.27], [0.08, 2.26, 29.15], [4.66, 4.43, 30.59], [1.51, 4.09, 30.54], [1.47, 1.97, 30.59], [5.86, 0.43, 50.78], [5.85, 6.02, 50.18], [2.87, 8.2, 50.11], [0.57, 4.34, 49.43], [4.17, 1.09, 49.56], [0.84, 7.78, 49.56], [3.98, 6.52, 49.29], [5.22, 2.89, 49.8], [2.09, 3.07, 49.93], [5.18, 8.1, 48.54], [1.98, 5.97, 48.75], [4.5, 4.84, 48.03], [1.23, 0.77, 48.14], [3.9, 1.68, 47.47], [0.73, 3.81, 47.38], [5.05, 8.6, 46.57], [1.9, 5.55, 46.63], [5.02, 3.36, 46.56], [1.92, 2.09, 46.65], [3.49, 7.04, 46.65], [0.44, 7.11, 46.5], [3.04, 3.81, 45.86], [6.18, 1.66, 45.84], [2.47, 0.57, 45.19], [5.59, 4.9, 45.19], [1.88, 5.98, 44.52], [5.0, 8.16, 44.52], [3.03, 4.24, 43.77], [6.15, 1.23, 43.77], [3.03, 7.72, 43.77], [6.15, 6.42, 43.77], [1.47, 2.74, 43.76], [4.59, 2.74, 43.76], [1.06, 8.15, 43.01], [4.18, 5.98, 43.01], [0.46, 4.9, 42.34], [3.58, 0.57, 42.34], [6.11, 1.65, 41.68], [2.99, 3.83, 41.68], [1.02, 8.57, 40.92], [4.14, 5.56, 40.92], [1.02, 3.39, 40.92], [4.14, 2.09, 40.93], [5.7, 7.07, 40.92], [2.58, 7.07, 40.92], [5.29, 3.82, 40.17], [2.17, 1.66, 40.17], [4.69, 0.57, 39.5], [1.57, 4.9, 39.5], [4.1, 5.98, 38.84], [0.98, 8.16, 38.84], [5.25, 4.24, 38.08], [2.13, 1.23, 38.08], [5.25, 7.72, 38.08], [2.13, 6.42, 38.08], [3.69, 2.74, 38.08], [0.57, 2.74, 38.08], [3.28, 8.15, 37.32], [0.16, 5.98, 37.32], [2.68, 4.9, 36.66], [5.8, 0.57, 36.66], [2.08, 1.64, 36.02], [5.22, 3.88, 36.02], [3.24, 8.57, 35.25], [0.04, 5.57, 35.15], [3.25, 3.35, 35.34], [0.13, 2.13, 35.31], [1.64, 7.02, 35.11], [4.72, 7.0, 35.25], [1.27, 3.8, 34.49], [4.43, 1.73, 34.58], [0.39, 0.5, 33.89], [3.76, 4.48, 33.63], [0.08, 5.89, 33.0], [3.03, 8.53, 33.23], [1.78, 4.47, 32.58], [4.59, 1.1, 32.58], [1.25, 7.71, 32.52], [4.64, 6.33, 31.59], [6.23, 2.35, 32.04], [2.88, 2.4, 32.09], [5.55, 8.21, 31.56], [2.61, 6.22, 31.88], [1.86, 0.03, 30.59]], "largest_force_eV_per_A": 0.055}, "notes_on_the_results": {"warnings": ["Zn₂SnO₄'s bare levels, and so the dipole, are those of its partly filled plane, and may be far from a real surface's. So may the line-up, where the crystals hardly bond.", "InOF's bare levels, and so the dipole, are those of its partly filled plane, and may be far from a real surface's. So may the line-up, where the crystals hardly bond."]}, "run_times": ["structure search with the learned potential PET-MAD and D3 (196 atoms): 663 s on 16 vCPUs (AMD EPYC).", "r²SCAN+rVV10 potentials and edges of a bulk crystal in our DFT code, 2 runs (12 to 14 atoms): 10 to 18 s each on 16 vCPUs (AMD EPYC).", "HSE06 band edges of a bulk crystal in our DFT code, 2 runs (12 to 14 atoms): 10 to 15 s each on 16 vCPUs (AMD EPYC).", "r²SCAN+rVV10 relaxation of a slab in our DFT code, 5 runs (84 to 196 atoms): 116 to 1,102 s each on 16 vCPUs (Intel Xeon).", "r²SCAN+rVV10 single point of a slab in our DFT code, 4 runs (84 to 196 atoms): 80 to 640 s each on 16 vCPUs (Intel Xeon).", "r²SCAN+rVV10 single point of a slab in our DFT code (196 atoms): 255 s on 60 vCPUs (Intel Xeon)."]}